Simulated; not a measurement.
{"property": "local vibrational modes of a defect", "host": "SiGe, ordered as zinc blende (the real alloy is random)", "formula": "SiGe", "defect": "an interstitial H paired with an interstitial H", "symbol": "H_i–H_i", "charge": "0", "space_group_of_the_host": "F-43m", "series": ["Local modes of an interstitial H paired with another defect, in SiGe, ordered as zinc blende (the real alloy is random)", "Local modes of H_i–H_i in SiGe, ordered as zinc blende (the real alloy is random), by charge", "Local modes of H_i–H_i(0) across hosts"], "method": "Every value is calculated by DFT, and not measured, in the plane-wave PAW program VASP 6.6.1, and is in the meta-GGA r²SCAN unless it's under another method's name. The cell has 64 sites, on the lattice of r²SCAN in our DFT code, with a shifted 2×2×2 k-mesh, a cutoff of 500 eV and the PAW files Ge_d, H_GW and Si. Each run began with a rough one in PBEsol. The form and spin that it starts from were the lowest at this charge in HSE06, in a search of many sites, shapes and spins in our DFT code, on an earlier build, in which this charge is stable for some Fermi levels. That leaves out states whose carrier spreads into the host's bands. Such a search misses a lower form in about 4% of cases. r²SCAN relaxed that start, and moved each light atom (H#2 and H#1) by ±0.02 Å along three axes. The other force constants began as the perfect supercell's in r²SCAN, with guessed springs for new bonds. Those that a local mode needs were then calculated, by further moves along it, until at least 95% of it lay along calculated moves. That analysis is by our own code. To compare methods, r²SCAN, the screened hybrid HSE06 and the GGAs PBEsol and RPBE were each set to relax the defect in a cell of 64 sites with one k-point, and to move it there along the highest of those modes, up to three (only the highest of a degenerate set), allowing for a small change in their shape. All keep that one lattice. Each method's own would change its values. A stretch's anharmonic levels solve Schrödinger's equation on r²SCAN's curve along that mode alone. That leaves out its coupling to bends, rotation and the neighbours' own motion, which matters most for H between two atoms or in a strong hydrogen bond. There is no dispersion term, spin–orbit coupling, temperature or zero-point expansion of the lattice.", "lab_check": "For modes of H, r²SCAN passed a check against 43 measured lines, mostly stretches, in Si, Ge, III–V and II–VI compounds and oxides. Taking the anharmonic fundamental where one is given, it was 3.3% off on average and 12% at worst, and its changes between defects in one host were 15% off, with the right sign in all 61 that were over 3%. Ten of those stretches have only a harmonic value, which was 5% too high on average. With the same anharmonic shifts, HSE06 was about 4% off (mostly too high), PBEsol 6% (mostly too low) and RPBE 3%. Over both H and heavier atoms, 45 isotope shifts were 4.6% off. Most of the measured lines were read in abstracts, reviews and tables, and no mode in a gap of the host's bands was among them.", "known_error": "No larger cell was tried in this host. In silicon, a cell of this size with this k-mesh mostly gave wavenumbers up to 3% lower than one of 216 sites, and another structure for H beside Pt or Ag. Harder PAW files at 950 eV changed 115 defects' modes by 0.5% on average and 7% at most. Moving every atom changed three defects' by at most 0.2%. A mode near a band's edge can count as local in one cell and not in another, and one can be missed if it's weakly localised, above all in a gap, or if it lies mostly on a displaced neighbour. Under 1,000 cm⁻¹ HSE06's values, which come from its forces, are now and then rough. ", "definitions": "A local mode here lies outside the perfect crystal's phonon bands (over 1% above their top, or in a gap and 2.5% clear of them), and has at least 30% of its kinetic energy on the light atoms and their neighbours. The defect's other atoms may have modes of their own, which are given apart, and only where they were calculated and lie over 2% above the bands. The point group is that of the atoms within about 3 Å of the defect, to 0.05 Å. Modes that it makes degenerate are given as one, at their mean, since the cell's shape and its k-points can split them, and can lower the point group too. Wavenumbers are harmonic unless they're called anharmonic, and are for each element's commonest isotope. Whether a mode shows in infrared absorption or Raman scattering isn't calculated. A light atom's force constants and own wavenumbers are with every other atom held, along its three principal axes, and aren't lines of a spectrum. Its quartiles are those of the wavenumbers among which its kinetic energy along that axis is shared once all atoms move. Inside the host's bands these are rough, since they rest mostly on the perfect crystal's force constants, and are no sharp lines. A small v is a vacancy.", "notes": ["The perfect host's force constants were calculated with the PAW file Ge_d_GW in place of Ge_d."], "structure_in_r²SCAN": {"shape": "One H lies between the sites, with 1 H at 0.76 Å, 3 Si at 2.16 to 2.46 Å and 2 Ge at 2.53 to 2.56 Å. One H lies between the sites, with 1 H at 0.76 Å, 3 Si at 2.14 to 2.47 Å and 2 Ge at 2.53 to 2.56 Å. Those two atoms are 0.76 Å apart.", "point_group": "C2v", "atoms_Å": {"H#1": "0.000 0.000 0.000", "H#2": "-0.027 -0.563 -0.511"}, "largest_force_left_eV/Å": 0.004}, "electrons_in_r²SCAN": {"net_spin_μB": 0, "least_gap_within_one_spin_at_the_k_point_eV": 1.46, "energies_of_other_net_spins_above_it_unrelaxed_with_64_sites_and_one_k_point_eV": {"2 μB": 1.35}}, "top_of_the_host's_phonon_bands_in_r²SCAN": "416 cm⁻¹, from the force constants of a perfect cell of 216 sites.", "local_modes": [{"r²SCAN_wavenumber_cm⁻¹": 3895, "degeneracy": 1, "lies": "837% above the host's phonon bands", "motion": "It mainly stretches H#2–H#1.", "shares_of_its_kinetic_energy": {"H#1": 0.5, "H#2": 0.5}, "moves_for_a_longest_of_1": {"H#1": "0.04 0.74 0.67", "H#2": "-0.03 -0.74 -0.67"}, "changes_of_bonds_with_those_moves": {"H#1–H#2": 2.0}, "direction_of_H#1's_move": "4° from a ⟨110⟩ direction", "isotopes_in_r²SCAN": [{"change": "D in place of H at H#2 and H#1", "wavenumber_cm⁻¹": 2756, "shift_cm⁻¹": -1139.8, "ratio_of_H's_to_D's": 1.414}], "anharmonic_in_r²SCAN": {"fundamental_cm⁻¹": 3561, "change_from_the_harmonic_%": -8.6, "first_overtone_cm⁻¹": 6768, "fundamental_with_D_cm⁻¹": 2590, "ratio_of_H's_to_D's": 1.375, "change_in_H#2–H#1_in_Å_and_energy_in_eV": ["-0.334 4.220", "-0.167 0.606", "0.000 0.000", "0.167 0.269", "0.334 0.762", "0.500 1.237", "0.667 1.625"]}, "by_method_with_64_sites_and_one_k_point_cm⁻¹": {"r²SCAN": 3872, "HSE06": 3918, "PBEsol": 3533, "RPBE": 3759}, "methods'_range_as_%_of_their_mean": 10.2}, {"r²SCAN_wavenumber_cm⁻¹": 699, "degeneracy": 1, "lies": "68% above the host's phonon bands", "motion": "The H₂ molecule mainly rattles as a whole.", "shares_of_its_kinetic_energy": {"H#2": 0.55, "H#1": 0.42}, "moves_for_a_longest_of_1": {"H#1": "-0.64 -0.40 -0.44", "H#2": "-0.80 -0.39 -0.46"}, "direction_of_H#2's_move": "18° from a ⟨111⟩ direction", "isotopes_in_r²SCAN": [{"change": "D in place of H at H#2 and H#1", "wavenumber_cm⁻¹": 503, "shift_cm⁻¹": -196.1, "ratio_of_H's_to_D's": 1.39}], "by_method_with_64_sites_and_one_k_point_cm⁻¹": {"r²SCAN": 726, "HSE06": 735, "PBEsol": 719, "RPBE": 720}, "methods'_range_as_%_of_their_mean": 2.3}, {"r²SCAN_wavenumber_cm⁻¹": 694, "degeneracy": 1, "lies": "67% above the host's phonon bands", "motion": "The H₂ molecule mainly rattles as a whole.", "shares_of_its_kinetic_energy": {"H#1": 0.56, "H#2": 0.41}, "moves_for_a_longest_of_1": {"H#1": "-0.70 0.44 0.56", "H#2": "-0.49 0.44 0.54"}, "direction_of_H#1's_move": "11° from a ⟨111⟩ direction", "isotopes_in_r²SCAN": [{"change": "D in place of H at H#2 and H#1", "wavenumber_cm⁻¹": 499, "shift_cm⁻¹": -194.9, "ratio_of_H's_to_D's": 1.391}], "by_method_with_64_sites_and_one_k_point_cm⁻¹": {"r²SCAN": 711, "HSE06": 743, "PBEsol": 697, "RPBE": 707}, "methods'_range_as_%_of_their_mean": 6.4}, {"r²SCAN_wavenumber_cm⁻¹": 662, "degeneracy": 1, "lies": "59% above the host's phonon bands", "motion": "The H₂ molecule mainly rattles as a whole.", "shares_of_its_kinetic_energy": {"H#1": 0.49, "H#2": 0.48}, "moves_for_a_longest_of_1": {"H#1": "-0.03 0.77 -0.64", "H#2": "-0.02 0.76 -0.63"}, "direction_of_H#1's_move": "5° from a ⟨110⟩ direction", "isotopes_in_r²SCAN": [{"change": "D in place of H at H#2 and H#1", "wavenumber_cm⁻¹": 478, "shift_cm⁻¹": -183.5, "ratio_of_H's_to_D's": 1.384}]}], "light_atoms_in_r²SCAN": [{"atom": "H#2", "neighbours_Å": {"H#1": 0.76}, "principal_axes": [{"axis": "-0.03 -0.74 -0.67", "force_constant_eV/Å²": 28.9, "own_wavenumber_cm⁻¹": 2795}, {"axis": "-1.00 0.08 -0.04", "force_constant_eV/Å²": 0.95, "own_wavenumber_cm⁻¹": 507}, {"axis": "-0.08 -0.67 0.74", "force_constant_eV/Å²": 0.72, "own_wavenumber_cm⁻¹": 440}], "harmonic_zero_point_energy_saved_by_D_meV": 53}, {"atom": "H#1", "neighbours_Å": {"H#2": 0.76}, "principal_axes": [{"axis": "-0.04 -0.74 -0.67", "force_constant_eV/Å²": 29.0, "own_wavenumber_cm⁻¹": 2798}, {"axis": "-0.99 -0.04 0.10", "force_constant_eV/Å²": 0.99, "own_wavenumber_cm⁻¹": 517}, {"axis": "0.10 -0.67 0.73", "force_constant_eV/Å²": 0.74, "own_wavenumber_cm⁻¹": 446}], "harmonic_zero_point_energy_saved_by_D_meV": 53}], "bonds_by_method_with_64_sites_and_one_k_point_Å": {"H#1–H#2": {"r²SCAN": 0.763, "HSE06": 0.766, "PBEsol": 0.798, "RPBE": 0.773}}, "host_crystal": {"primitive_cell_Å": ["2.7734 -2.7734 0.0000", "-2.7734 0.0000 -2.7734", "2.7734 2.7734 0.0000"], "supercell_matrices": {"64 sites": [[2, 4, 2], [2, 0, 2], [2, 0, -2]]}}, "run_times": ["r²SCAN relaxation, force constants and local modes, in VASP, in the small cell, on a 2×2×2 k-mesh (66 atoms): 6,847 s on 32 vCPUs (AMD EPYC).", "r²SCAN relaxation and displacements, in VASP, in the small cell (66 atoms): 1,284 s on 16 vCPUs (AMD EPYC).", "HSE06 relaxation and displacements, in VASP, in the small cell (66 atoms): 1,826 s on 32 vCPUs (AMD EPYC).", "PBEsol relaxation and displacements, in VASP, in the small cell (66 atoms): 417 s on 16 vCPUs (AMD EPYC).", "RPBE relaxation and displacements, in VASP, in the small cell (66 atoms): 332 s on 16 vCPUs (Intel Xeon).", "r²SCAN single point at another spin, in VASP, in the small cell (66 atoms): 238 s on 16 vCPUs (AMD EPYC)."]}